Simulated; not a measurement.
{"property": "nucleation of a metal on a surface: a small cluster, flat against heaped", "metal": "Sn", "atoms": 4, "substrate": "Ru(0001)", "series": ["Sn clusters on Ru(0001), by the number of atoms", "Clusters of 4 atoms on Ru(0001), by the metal", "Clusters of 4 Sn atoms, by the substrate"], "slab": "The slab was cut from the bulk crystal, and its lowest 32 atoms are held. Its cell has 64 atoms.", "method": "Plane-wave PAW DFT, with a dipole correction, a 3×3 k-mesh and 0.15 eV of Gaussian smearing, from which the energies are extrapolated to none. r²SCAN+rVV10 (cutoff 450 eV) chose the structures. RPBE (420 eV) and PBEsol (420 eV) relaxed those again wherever they give a value, with no wider search. Each of these has its own lattice constant, with r²SCAN+rVV10's c/a. In the DFT code each final energy had a search for lower electronic states with collinear spins, which doesn't try every magnetic order. There is no spin–orbit, zero-point or thermal term, and no vibrations were calculated. The free atom is in each method's lowest state, which needn't be the real atom's.", "search": "The learned potentials PET-MAD-S v1.6.0 and PET-OMat-S v1.0.0 (with D3) relaxed 200 random, grown and altered starts, and any that split or came within 4.3 Å of its periodic image was dropped. r²SCAN+rVV10 at 450 eV on a 2×2 k-mesh shifted off Γ began to relax 16 of their low structures, and went on with 6, of which 3 had the full settings. A potential also chose some of the relaxations' steps, but every structure here ends on DFT's own forces (at most 0.06 eV/Å, or 0.08 in the other relaxed methods).", "definitions": "A cluster is heaped if an atom sits on top of others, or stands over 1.2 Å above one and clearly further from the slab, so an upright one counts. Any other is called flat, and can be tilted, puckered or even three-dimensional. Either may be a saddle. One under which a bond of the slab has parted counts apart, as reacted. Reactions, alloying and defects weren't searched for. But for their difference, the energies are of the lower of flat and heaped, and a positive binding is a gain.", "known_errors": "This method missed our own marks against measurements. In r²SCAN+rVV10, dimers' binding on metals had a median error of 47% (0.09 eV; always guessing the measured median gives 34%), too strong in 6 of 14, with the right sign in 10 of 11 changes over 0.1 eV. Lone atoms' binding, nearly all on metals, had a median error of 26% (0.53 eV; always guessing the measured median gives 15%), too strong in 21 of 26, with the right sign in 48 of 62 changes over 0.1 eV. Whether the flat cluster of six is the lower gave the observed wetting in 50 of 59 pairs, and wrongly said 'wets' in 9 and 'does not wet' in 0, while guessing that metals alone are wetted gets 50. No nitride, silica or passivated face was among these. A search of twice the effort from another seed, on 25 random pairs of this sort, ended over 0.1 eV lower for 8 of 129 structures and as much higher for 1 (by at most 1.2 eV, or 11% of that one's binding against free atoms). It found 6 forms that the first hadn't, and missed 3. With a denser mesh (and a metal one layer thicker) or a wider sheet, the binding per atom of 12 clusters of four against free atoms moved by at most 0.09 eV (2%). Heaped less flat moved by at most 0.11 eV (10% of its mean size), but for one case whose new search missed the lowest heap, by 2.0 eV.", "doubts": ["Some of these results are doubtful; see the notes after them."], "energies_eV": {"heaped less flat, for the whole cluster (positive if flat is lower)": {"r²SCAN+rVV10": 1.47, "RPBE": 1.19, "PBEsol": 1.43}, "binding per atom, against lone adatoms": {"r²SCAN+rVV10": 0.16, "RPBE": 0.13, "PBEsol": 0.19}, "binding of the last atom, against a lone adatom": {"r²SCAN+rVV10": 0.24, "RPBE": 0.15, "PBEsol": 0.24}, "binding per atom, against free atoms": {"r²SCAN+rVV10": 4.87, "RPBE": 4.0, "PBEsol": 4.97}, "binding against two clusters, of 2 and 2 atoms": {"r²SCAN+rVV10": 0.35, "RPBE": 0.24, "PBEsol": 0.38}}, "agreement_on_the_sign": {"heaped less flat, for the whole cluster (positive if flat is lower)": "all 3 methods agree", "binding per atom, against lone adatoms": "all 3 methods agree"}, "structures_in_r²SCAN+rVV10": {"surface_cell_ang": [[10.79, 0.0], [5.39, 9.34]], "flat": {"shape": "planar", "raised_atoms": 0, "distances_between_neighbours_ang": [3.08, 3.09, 3.2, 3.2], "each_atom's_nearest_in_the_slab_ang": ["Ru 2.68, Ru 2.80, Ru 2.82", "Ru 2.68, Ru 2.80, Ru 2.82", "Ru 2.68, Ru 2.78, Ru 2.84", "Ru 2.68, Ru 2.78, Ru 2.84"], "heights_over_the_clean_slab's_highest_atom_but_H_ang": [2.29, 2.29, 2.31, 2.31], "largest_move_of_a_slab_atom_but_H_ang": 0.06, "bader_charge_e": 1.09, "atoms'_Hirshfeld_moments_muB": [0.0, 0.0, 0.0, 0.0], "moment_of_the_cell_muB": 0.0, "work_function_eV": 4.85, "binding_within_the_cluster_lifted_off_and_frozen_eV": 6.97, "binding_of_that_frozen_cluster_to_the_slab_eV": 12.49, "distance_to_its_periodic_image_ang": 6.6, "atoms_from_its_middle_ang": ["Sn 1.54 -1.60 -0.01", "Sn -1.54 -1.60 -0.01", "Sn -1.54 1.60 0.01", "Sn 1.54 1.60 0.01"], "nearest_slab_atoms_ang": ["Ru 2.74 -2.35 -2.28", "Ru -2.74 -2.35 -2.28", "Ru 2.71 2.37 -2.28", "Ru -2.71 2.37 -2.28", "Ru 1.36 0.03 -2.27", "Ru -1.36 0.03 -2.27", "Ru 0.00 -2.33 -2.25", "Ru 0.00 2.32 -2.26"]}, "heaped": {"shape": "three-dimensional", "raised_atoms": 1, "distances_between_neighbours_ang": [2.93, 2.93, 2.93, 3.25, 3.25, 3.25], "each_atom's_nearest_in_the_slab_ang": ["Ru 2.59, Ru 2.80, Ru 2.81", "Ru 2.59, Ru 2.80, Ru 2.81", "Ru 2.59, Ru 2.81, Ru 2.81", "Ru 4.71"], "heights_over_the_clean_slab's_highest_atom_but_H_ang": [2.24, 2.24, 2.24, 4.49], "largest_move_of_a_slab_atom_but_H_ang": 0.05, "bader_charge_e": 0.81, "atoms'_Hirshfeld_moments_muB": [0.0, 0.0, 0.0, 0.0], "moment_of_the_cell_muB": 0.0, "work_function_eV": 4.42, "binding_within_the_cluster_lifted_off_and_frozen_eV": 7.94, "binding_of_that_frozen_cluster_to_the_slab_eV": 10.05, "distance_to_its_periodic_image_ang": 7.5, "atoms_from_its_middle_ang": ["Sn -1.62 -0.94 -0.56", "Sn 1.63 -0.93 -0.56", "Sn 0.00 1.88 -0.56", "Sn 0.00 0.00 1.69"], "nearest_slab_atoms_ang": ["Ru 2.74 -1.58 -2.81", "Ru -2.74 -1.58 -2.81", "Ru 0.00 3.16 -2.81", "Ru 0.00 -1.57 -2.76", "Ru 1.36 0.78 -2.76", "Ru -1.36 0.78 -2.76"]}}, "lone_adatom": {"binding_against_the_free_atom_eV": {"r²SCAN+rVV10": 4.7, "RPBE": 3.87, "PBEsol": 4.78}, "in_r²SCAN+rVV10": {"each_atom's_nearest_in_the_slab_ang": ["Ru 2.69, Ru 2.69, Ru 2.69"], "heights_over_the_clean_slab's_highest_atom_but_H_ang": [2.14], "largest_move_of_a_slab_atom_but_H_ang": 0.1, "bader_charge_e": 0.36, "atoms'_Hirshfeld_moments_muB": [0.0], "moment_of_the_cell_muB": 0.0, "work_function_eV": 4.97}}, "free_atom's_unpaired_electrons": {"r²SCAN+rVV10": 2.0, "RPBE": 2.0, "PBEsol": 2.0}, "clean_slab_in_r²SCAN+rVV10": {"work_function_eV": 5.15}, "other_runs": "Those of the lone adatom, the clean slab and the other references are in this pair's record of two atoms, and each smaller cluster's in its own.", "notes_on_the_results": {"doubts": ["The program questioned the state or energy of the flat cluster of 3 in r²SCAN+rVV10 (unconfirmed_nonmagnetic_state), the flat cluster in r²SCAN+rVV10 (unconfirmed_nonmagnetic_state), the heaped cluster in r²SCAN+rVV10 (unconfirmed_nonmagnetic_state) and the free atom in PBEsol (fractionally_occupied_shell)."]}, "run_times": ["search for a cluster's structures on the learned potential PET-MAD-S v1.6.0 (68 atoms): 405 s on 8 vCPUs (AMD EPYC).", "search for a cluster's structures on the learned potential PET-OMat-S v1.0.0 (68 atoms): 296 s on 8 vCPUs (AMD EPYC).", "r²SCAN+rVV10 points of a first look at a cluster (first steps chosen on PET-MAD-S v1.6.0, corrected to them), in the DFT code, 9 runs (68 atoms): 96 to 193 s each on 8 vCPUs (AMD EPYC 9755, Intel Xeon).", "r²SCAN+rVV10 points of a first look at a cluster (first steps chosen on PET-OMat-S v1.0.0, corrected to them), in the DFT code, 7 runs (68 atoms): 72 to 164 s each on 8 vCPUs (AMD EPYC, AMD EPYC 9755, Intel Xeon).", "r²SCAN+rVV10 points that relax a cluster (first steps chosen on PET-OMat-S v1.0.0, corrected to them), in the DFT code (68 atoms): 150 s on 8 vCPUs (Intel Xeon).", "r²SCAN+rVV10 points that relax a cluster, with the search for lower states (first steps chosen on PET-OMat-S v1.0.0, corrected to them), in the DFT code, 2 runs (68 atoms): 1,383 to 1,442 s each on 16 vCPUs (AMD EPYC, Intel Xeon).", "r²SCAN+rVV10 points that relax a cluster, with the search for lower states (first steps chosen on PET-MAD-S v1.6.0, corrected to them), in the DFT code (68 atoms): 1,156 s on 16 vCPUs (AMD EPYC).", "RPBE points that relax a cluster, with the search for lower states (first steps chosen on PET-OMat-S v1.0.0, corrected to them), in the DFT code, 2 runs (68 atoms): 383 to 444 s each on 16 vCPUs (Intel Xeon).", "PBEsol points that relax a cluster, with the search for lower states (first steps chosen on PET-OMat-S v1.0.0, corrected to them), in the DFT code, 2 runs (68 atoms): 360 to 381 s each on 16 vCPUs (AMD EPYC 9755).", "r²SCAN+rVV10 single points of a cluster lifted off its slab, with the search for lower states, in the DFT code, 2 runs (4 atoms): 91 to 149 s each on 8 vCPUs (Intel Xeon)."]}